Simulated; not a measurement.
{"formula": "Cs2FeVS4", "space_group": "Fddd", "property": "Bader charges", "method": {"name": "r²SCAN+rVV10, with Bader's analysis of the density", "program": "our DFT code", "known_error": "In our tests on over 100 crystals, our DFT code's and VASP's mean charges of an element differed by 0.01 e in the median, and by about 0.3 e at most, in perchlorates, where our DFT code's match a calculation with all the electrons."}, "notes": ["A Bader charge is not an oxidation state: in a salt it's usually smaller, and in an alloy it also counts how the atoms share the space.", "Our own script averages the atoms' charges, and gives any maximum of the density on a bond between two like atoms of a non-metal or metalloid to those atoms.", "The remaining notes are on the crystal's structure and ground state.", "r²SCAN's large moments can open a gap in a chalcogenide or pnictide of Fe, Co or Ni that is really a metal, as FeSe is, though a real gap may also be over twice as wide.", "r²SCAN+rVV10 can choose the wrong magnetic order, or give one to a crystal that really has none."], "caution": "The crystal's structure or ground state is in some doubt; see the notes after the results.", "values": {"mean_charges_e": {"Cs": 0.83, "Fe": 0.94, "V": 1.5, "S": -1.02}, "mean_basin_volumes_Å3": {"Cs": 37.7, "Fe": 12.6, "V": 10.1, "S": 33.4}}, "structure": {"origin_choice": 2, "cell": {"a": 5.495, "b": 13.806, "c": 24.475}, "sites": [["Cs", "16g", 0.125, 0.125, 0.4488], ["Fe", "8a", 0.125, 0.125, 0.125], ["V", "8b", 0.125, 0.125, 0.625], ["S", "32h", 0.1156, 0.2842, 0.9255]], "relaxed_in": "r²SCAN+rVV10", "starting_structure": "a guess, made by putting other elements into another crystal's structure, and relaxing or resizing it with learned potentials"}, "ground_state": {"method": "r²SCAN+rVV10", "program": "our DFT code", "energy_above_hull_meV_per_atom": 0, "magnetic_order": "antiferromagnetic", "kind_of_order_is_decided_in_this_method": false}, "notes_on_the_results": {"notes": ["The remaining notes are on the crystal's structure and ground state.", "The magnetic order is undecided, since the lowest states are too close to rank with confidence."]}, "run_times": {"this_property": ["Our DFT code, r²SCAN+rVV10 single point with Bader charges (32 atoms, 40 k-points, spin-polarised): 2.3 min on 16 vCPUs (Intel Xeon)."]}}